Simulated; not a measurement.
{"title": "Diffusion of Cr through TiSi, as an interstitial", "series": ["Cr in silicides, between the sites", "Guests in TiSi, between the sites"], "method": "Plane-wave PAW DFT in our DFT code, in a neutral periodic cell of the ideal crystal, of fixed size, at 0 K, with no zero-point energy or spin–orbit coupling. The learned potential PET-MAD-S 1.6 proposed starting structures, and gives none of the values. r²SCAN relaxed them with quicker settings: a 2×2×2 k-mesh, a smearing of 0.2 eV, coarser grids, larger cores for a host's late metals, and plane waves that fade out around 390 eV. r²SCAN's energies are single points at those structures, on a 6×6×5 mesh (interpolated from a coarser one) with that cutoff at 510 eV and a search for lower electronic and magnetic states, and are extrapolated from a smearing of 0.1 eV to none. PBEsol, RPBE and optB86b-vdW gave single points on the coarse mesh, with spin only where r²SCAN has moments and with those structures stretched to each one's own lattice, and take r²SCAN's correction for the mesh.", "search": "The potential found 14 forms and tried 61 paths between them. r²SCAN then made 20 relaxations, screened the saddles that could matter by single points, and made 7 climbing-image elastic bands, from bent starts. No saddle's vibrations were calculated. The search lets the guest push out a host atom that stays near, but adds no other defect to the ideal crystal. This is diffusion through the perfect lattice, while in a real film grain boundaries are often much faster.", "definitions": "The migration barrier is the highest saddle of the lowest path found on which the guest can travel without end, over the defect's lowest form. The highest saddle over the guest's own element is the solution energy plus the barrier. The guest comes from body-centred cubic Cr, begun antiferromagnetic, whose atoms' moments, in μB, are 2.5 in r²SCAN, 0.0 in PBEsol, 1.4 in RPBE and 0.8 in optB86b-vdW. A relaxation volume is by how much the defect would swell the crystal at a fixed shape (which the bulk modulus also assumes), and directions are on the conventional cell's three axes.", "known_errors": "Interstitials' barriers in compounds haven't been checked against measurements. In tests, a final mesh 1.6 times as dense moved 9 barriers by 0.01 eV on average (0.4% of their size, and 0.03 eV at most), and 21 vacancies' formation energies by 0.03 eV on average (1.4% of their size, and 0.13 eV at most). Cells of twice the size moved 14 barriers by 0.09 eV on average (3.0% of their size, and 0.39 eV at most), and 12 vacancies' formation energies by 0.07 eV on average (2.3% of their size, and 0.29 eV at most). VASP in our DFT code's place moved 7 barriers by 0.01 eV on average (0.3% of their size, and 0.02 eV at most), and 4 vacancies' formation energies by 0.01 eV on average (0.3% of their size, and 0.02 eV at most). The search can miss a lower path or form. Of 53 routes that a test searched again, twice as hard and with other potentials, 4 ended with a saddle or a resting form over 0.1 eV lower, and 2 with one that much higher, by up to 23% of the barrier. ", "host": {"name": "TiSi", "structure": "FeB type", "space_group": "Pnma (62)", "r²SCAN lattice constants, Å": [6.507, 3.631, 4.99], "r²SCAN bulk modulus, GPa": 155, "supercell": "96 sites, at least 11.91 Å from their images", "formation energy, eV per atom": {"r²SCAN": -0.8, "PBEsol": -0.85, "RPBE": -0.74, "optB86b-vdW": -0.77}, "r²SCAN mean Bader charges, e": {"Ti": 1.26, "Si": -1.26}, "r²SCAN chemical potentials, in eV from the pure elements'": {"Ti-rich": {"Ti": 0.0, "Si": -1.61}, "Si-rich": {"Ti": -1.61, "Si": 0.0}}}, "values": {"migration barrier, eV": {"r²SCAN": 0.85, "PBEsol": 0.78, "RPBE": 0.85, "optB86b-vdW": 0.79}, "solution energy, eV": {"r²SCAN": 4.3, "PBEsol": 3.92, "RPBE": 3.82, "optB86b-vdW": 3.85}, "highest saddle over the guest's own element, eV": {"r²SCAN": 5.15, "PBEsol": 4.69, "RPBE": 4.66, "optB86b-vdW": 4.63}, "directions": "That barrier is for travel along [0 1 0] or any equivalent.", "migration barrier in all three dimensions, eV": {"r²SCAN": 1.28, "PBEsol": 1.2, "RPBE": 1.27, "optB86b-vdW": 1.21}, "agreement": "r²SCAN, PBEsol, RPBE and optB86b-vdW put the migration barrier from 0.78 to 0.85 eV, a spread of 8% of r²SCAN's value."}, "rates": {"about": "Each is log₁₀ of a rate in s⁻¹, as ν exp(−E/kT) with that functional's energy. ν is 3.5 THz, the frequency in a sine-shaped well of the limiting hop's r²SCAN height, length and mass. That leaves out the entropy and the number of equivalent hops, which can add two or more decades, and an error of 0.1 eV is 0.75 decades at 400 °C.", "one interstitial's passages over the highest saddle": {"100 °C": {"r²SCAN": 1.1, "PBEsol": 2.1, "RPBE": 1.1, "optB86b-vdW": 1.9}, "400 °C": {"r²SCAN": 6.2, "PBEsol": 6.7, "RPBE": 6.2, "optB86b-vdW": 6.7}, "800 °C": {"r²SCAN": 8.6, "PBEsol": 8.9, "RPBE": 8.6, "optB86b-vdW": 8.8}}}, "the lowest form, in r²SCAN": {"form": "The guest lies off the sites, 1.98 Å from the nearest.", "guest's nearest atoms' distances, Å": {"Ti": [2.26, 2.26, 2.35, 2.36], "Si": [2.28, 2.29, 2.48, 2.48]}, "guest's Bader charge, e": -0.41, "guest's Bader volume, Å³": 12.1, "guest's moment, μB": 0.26, "relaxation volume, Å³": 16.9, "atoms around the guest (x y z from it, Å)": "Ti 0.26 -2.08 -0.84; Ti 0.26 2.08 -0.84; Si -1.24 0.00 -1.91; Si 2.13 0.00 -0.85; Ti 1.38 0.00 1.90; Ti -2.29 0.00 0.59; Si -0.61 1.77 1.62; Si -0.61 -1.77 1.62; Si 2.66 -1.85 0.60; Si 2.66 1.85 0.60; Si -1.21 0.00 3.13; Ti 1.15 0.00 -3.20"}, "the highest saddle, in r²SCAN": {"on a hop in which": "the guest moves 2.6 Å", "guest's nearest atoms' distances, Å": {"Ti": [1.84, 2.25], "Si": [2.18, 2.35]}, "guest's Bader charge, e": -0.22, "guest's Bader volume, Å³": 12.6, "guest's moment, μB": 0.54, "relaxation volume, Å³": 17.4, "atoms around the guest (x y z from it, Å)": "Ti 1.35 -1.18 0.42; Si -0.80 1.28 1.58; Ti -1.55 1.18 -1.12; Si 0.01 -0.75 -2.23; Si -0.01 -0.71 2.77; Si 2.65 1.04 0.30; Si -0.59 -2.53 1.36; Ti -2.45 -0.70 1.46; Ti 0.84 2.90 0.25; Ti -1.43 -2.51 -1.05; Ti 1.84 1.04 -2.24; Ti 1.78 1.08 2.70"}, "path": {"about": "Energies here are r²SCAN's with the quicker settings, over form A, which is the lowest with the final ones. These hops can be repeated without end, and each round advances the guest by 1.82 Å along [0 1 0] on average.", "forms": {"A": {"energy, eV": 0.0, "form": "The guest lies off the sites, 1.98 Å from the nearest."}}, "hops": [{"from": "A", "to": "A", "in which": "the guest moves 2.6 Å", "top, eV": 0.87}]}, "run_times": ["r²SCAN relaxation of the perfect supercell, in our DFT code (96 atoms): 67 s on 16 vCPUs (AMD EPYC).", "r²SCAN single points at the full cutoff, on the fine mesh with a search for lower electronic states, and on the coarse mesh, in our DFT code, 4 runs (96 to 97 atoms): 27 to 38 s each on one H100.", "single points in PBEsol, RPBE, optB86b-vdW, in our DFT code, 2 runs (96 to 97 atoms): 10 to 68 s each on one H100.", "relaxations of a reference crystal or molecule in each functional, in our DFT code, 8 runs (2 to 8 atoms): 6 to 78 s each on 8 vCPUs (AMD EPYC).", "a search for forms and paths with the learned potential PET-MAD-S 1.6, which only proposes structures (97 atoms): 1,282 s on 8 vCPUs (AMD EPYC).", "a stretch of the search for the lowest path, which is many r²SCAN relaxations and elastic bands, in our DFT code (97 atoms): 617 s on one H100."]}